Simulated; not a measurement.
{"series": "Wet etching by OH⁻, with 3 further water molecules: SiF₃ bound to SiH₃ through a bridge", "what_changes": "the bridge", "about": "These values are gathered from the members' own records, and the series may have further members that aren't given here. A pair of members is compared in the methods that have both. The methods disagree on it if two put it in opposite orders, each by more than any stated margin, and it's otherwise too close to tell if one is within that margin. Signs are counted likewise. A percentage is null where the mean size is within the margin. Agreement between methods doesn't show that they're right.", "quantities": [{"quantity": "the free-energy barrier at 25 °C, in kJ/mol, as the largest rise from the separate reactants, their complex or an intermediate", "methods_and_checks": ["Each cluster is a free molecule, whose name gives the bond that breaks after a dash, or as atoms 1 and 2 of its SMILES, and one step's rate isn't a film's etch rate. The functionals' values are def2-TZVPD single points by PySCF 2.15.1, in SMD water unless another continuum is named, on B3LYP-D4's structures, which a learned potential proposed, and with B3LYP-D4's vibrations. Any CCSD(T) is Psi4 1.11's DLPNO, with MP2's correction to the basis limit and ωB97M-V's solvation. The separate reactants are the cluster alone, and the etchant with its waters, each at 1 mol/L but for water, which is pure. Every method's barrier is along the path whose top is the lowest found by ωB97M-V, though it may start from a minimum beside that path, and every method's highest free energy is on that same path, which needn't be the lowest by the other methods. These calculations missed their check against measurements. ωB97M-V's barriers are 13 kJ/mol (17%) off on average for molecules in water, and order 49 of 53 clearly different pairs rightly, but its differences are about as far off as the measured ones are large. Against films' etch rates it's 27 kJ/mol (30%) off for Si, Ge and their compounds, and 44 (54%) too low for metals' oxides. It orders only 24 of 35 clear pairs of films rightly, and wrongly makes nitride faster than silica in dilute HF, and Ge slower than Si in H₂O₂.", "Water's own path also runs in such a bath, so a barrier above water's doesn't mean that this etchant slows the step."], "members": [{"member": "SiF₃–OSiH₃", "note": "Associative.", "ωB97M-V": 66.0, "PBE0-D3(BJ)": 64.2, "r²SCAN-D4": 54.9, "LC-ωPBE-D3(BJ)": 62.5, "CCSD(T)": 78.1, "ωB97M-V in C-PCM": 65.8}, {"member": "SiF₃–NHSiH₃", "note": "Associative.", "ωB97M-V": 64.4, "PBE0-D3(BJ)": 54.5, "r²SCAN-D4": 49.5, "LC-ωPBE-D3(BJ)": 58.1, "CCSD(T)": 66.5, "ωB97M-V in C-PCM": 61.2}, {"member": "SiF₃–N(SiH₃)₂", "note": "Associative.", "ωB97M-V": 85.3, "PBE0-D3(BJ)": 82.1, "r²SCAN-D4": 71.2, "LC-ωPBE-D3(BJ)": 79.2, "CCSD(T)": 93.8, "ωB97M-V in C-PCM": 84.9}, {"member": "SiF₃–CH₂SiH₃", "note": "Associative.", "ωB97M-V": 137.6, "PBE0-D3(BJ)": 133.3, "r²SCAN-D4": 121.4, "LC-ωPBE-D3(BJ)": 139.6, "CCSD(T)": 145.6, "ωB97M-V in C-PCM": 132.9}], "agreement": {"margin": 4.0, "all methods": {"on_each_member's_sign": {"agree": 4, "disagree": 0}, "on_each_pair's_order": {"agree": 5, "disagree": 0, "too_close_to_tell": 1}}, "PBE0-D3(BJ) against ωB97M-V": {"on_each_member's_sign": {"agree": 4, "disagree": 0}, "on_each_pair's_order": {"agree": 5, "disagree": 0, "too_close_to_tell": 1}, "mean_difference": -4.8, "mean_absolute_difference_as_percent_of_the_mean_size": 5.4, "mean_absolute_difference_in_changes_between_members_as_percent_of_their_mean_size": 10.6}, "r²SCAN-D4 against ωB97M-V": {"on_each_member's_sign": {"agree": 4, "disagree": 0}, "on_each_pair's_order": {"agree": 5, "disagree": 0, "too_close_to_tell": 1}, "mean_difference": -14.1, "mean_absolute_difference_as_percent_of_the_mean_size": 15.9, "mean_absolute_difference_in_changes_between_members_as_percent_of_their_mean_size": 6.7}, "LC-ωPBE-D3(BJ) against ωB97M-V": {"on_each_member's_sign": {"agree": 4, "disagree": 0}, "on_each_pair's_order": {"agree": 5, "disagree": 0, "too_close_to_tell": 1}, "mean_difference": -3.47, "mean_absolute_difference_as_percent_of_the_mean_size": 5.1, "mean_absolute_difference_in_changes_between_members_as_percent_of_their_mean_size": 11.5}, "CCSD(T) against ωB97M-V": {"on_each_member's_sign": {"agree": 4, "disagree": 0}, "on_each_pair's_order": {"agree": 5, "disagree": 0, "too_close_to_tell": 1}, "mean_difference": 7.67, "mean_absolute_difference_as_percent_of_the_mean_size": 8.7, "mean_absolute_difference_in_changes_between_members_as_percent_of_their_mean_size": 12.8}, "ωB97M-V in C-PCM against ωB97M-V": {"on_each_member's_sign": {"agree": 4, "disagree": 0}, "on_each_pair's_order": {"agree": 5, "disagree": 0, "too_close_to_tell": 1}, "mean_difference": -2.12, "mean_absolute_difference_as_percent_of_the_mean_size": 2.4, "mean_absolute_difference_in_changes_between_members_as_percent_of_their_mean_size": 6.8}}}, {"quantity": "the path's highest free energy above the separate reactants at 25 °C, in kJ/mol", "methods_and_checks": ["Each cluster is a free molecule, whose name gives the bond that breaks after a dash, or as atoms 1 and 2 of its SMILES, and one step's rate isn't a film's etch rate. The functionals' values are def2-TZVPD single points by PySCF 2.15.1, in SMD water unless another continuum is named, on B3LYP-D4's structures, which a learned potential proposed, and with B3LYP-D4's vibrations. Any CCSD(T) is Psi4 1.11's DLPNO, with MP2's correction to the basis limit and ωB97M-V's solvation. The separate reactants are the cluster alone, and the etchant with its waters, each at 1 mol/L but for water, which is pure. Every method's barrier is along the path whose top is the lowest found by ωB97M-V, though it may start from a minimum beside that path, and every method's highest free energy is on that same path, which needn't be the lowest by the other methods. These calculations missed their check against measurements. ωB97M-V's barriers are 13 kJ/mol (17%) off on average for molecules in water, and order 49 of 53 clearly different pairs rightly, but its differences are about as far off as the measured ones are large. Against films' etch rates it's 27 kJ/mol (30%) off for Si, Ge and their compounds, and 44 (54%) too low for metals' oxides. It orders only 24 of 35 clear pairs of films rightly, and wrongly makes nitride faster than silica in dilute HF, and Ge slower than Si in H₂O₂.", "Water's own path also runs in such a bath, so a barrier above water's doesn't mean that this etchant slows the step."], "members": [{"member": "SiF₃–OSiH₃", "ωB97M-V": 32.9, "PBE0-D3(BJ)": 36.5, "r²SCAN-D4": 30.0, "LC-ωPBE-D3(BJ)": 36.6, "CCSD(T)": 36.2, "ωB97M-V in C-PCM": 40.0}, {"member": "SiF₃–NHSiH₃", "ωB97M-V": 34.0, "PBE0-D3(BJ)": 36.1, "r²SCAN-D4": 29.0, "LC-ωPBE-D3(BJ)": 41.0, "CCSD(T)": 37.4, "ωB97M-V in C-PCM": 27.2}, {"member": "SiF₃–N(SiH₃)₂", "ωB97M-V": 33.8, "PBE0-D3(BJ)": 35.5, "r²SCAN-D4": 31.9, "LC-ωPBE-D3(BJ)": 36.1, "CCSD(T)": 37.8, "ωB97M-V in C-PCM": 42.4}, {"member": "SiF₃–CH₂SiH₃", "ωB97M-V": 80.3, "PBE0-D3(BJ)": 85.0, "r²SCAN-D4": 70.3, "LC-ωPBE-D3(BJ)": 86.4, "CCSD(T)": 93.0, "ωB97M-V in C-PCM": 72.3}], "agreement": {"margin": 4.0, "all methods": {"on_each_member's_sign": {"agree": 4, "disagree": 0}, "on_each_pair's_order": {"agree": 3, "disagree": 2, "too_close_to_tell": 1}}, "PBE0-D3(BJ) against ωB97M-V": {"on_each_member's_sign": {"agree": 4, "disagree": 0}, "on_each_pair's_order": {"agree": 3, "disagree": 0, "too_close_to_tell": 3}, "mean_difference": 3.03, "mean_absolute_difference_as_percent_of_the_mean_size": 6.7, "mean_absolute_difference_in_changes_between_members_as_percent_of_their_mean_size": 7.4}, "r²SCAN-D4 against ωB97M-V": {"on_each_member's_sign": {"agree": 4, "disagree": 0}, "on_each_pair's_order": {"agree": 3, "disagree": 0, "too_close_to_tell": 3}, "mean_difference": -4.95, "mean_absolute_difference_as_percent_of_the_mean_size": 10.9, "mean_absolute_difference_in_changes_between_members_as_percent_of_their_mean_size": 18.5}, "LC-ωPBE-D3(BJ) against ωB97M-V": {"on_each_member's_sign": {"agree": 4, "disagree": 0}, "on_each_pair's_order": {"agree": 3, "disagree": 0, "too_close_to_tell": 3}, "mean_difference": 4.78, "mean_absolute_difference_as_percent_of_the_mean_size": 10.6, "mean_absolute_difference_in_changes_between_members_as_percent_of_their_mean_size": 11.6}, "CCSD(T) against ωB97M-V": {"on_each_member's_sign": {"agree": 4, "disagree": 0}, "on_each_pair's_order": {"agree": 3, "disagree": 0, "too_close_to_tell": 3}, "mean_difference": 5.85, "mean_absolute_difference_as_percent_of_the_mean_size": 12.9, "mean_absolute_difference_in_changes_between_members_as_percent_of_their_mean_size": 20.2}, "ωB97M-V in C-PCM against ωB97M-V": {"on_each_member's_sign": {"agree": 4, "disagree": 0}, "on_each_pair's_order": {"agree": 3, "disagree": 0, "too_close_to_tell": 3}, "mean_difference": 0.225, "mean_absolute_difference_as_percent_of_the_mean_size": 16.9, "mean_absolute_difference_in_changes_between_members_as_percent_of_their_mean_size": 44.7}}}]}